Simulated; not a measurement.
{"series": "Selective deposition: each precursor on a layer of C₆H₆ [benzene] on bare W(110)", "what_changes": "the precursor", "about": "These values are gathered from the members' own records, and the series may have further members that aren't given here. A pair of members is compared in the methods that have both. The methods disagree on it if two put it in opposite orders, each by more than any stated margin, and it's otherwise too close to tell if one is within that margin. Signs are counted likewise. A percentage is null where the mean size is within the margin. Agreement between methods doesn't show that they're right.", "quantities": [{"quantity": "the whole precursor's adsorption energy on the full layer, in eV", "methods_and_checks": ["Plane-wave PAW DFT on slabs in the DFT code. Learned potentials proposed the structures, r²SCAN+rVV10 converged them, and any other method is a single point on those. Energies have no zero-point terms. Each member has the fastest of its searched reactions, by transition-state theory at 250 °C and 10 Pa, so the sort can change along the series. A product can fall back until its by-product leaves, or until a further step uses it up, which is assumed to take a second. An H atom that splits off an arriving molecule on a metal is assumed not to return. The layer is one packing in a small periodic cell, on an ideal slab, and a missing molecule repeats in every cell. A real layer has a range of gaps, and boundaries and dirt, and can spread aside to make room. A co-reactant can also change it, as by hydrolysing a silane's remaining ligands. So these numbers don't say whether a real film grows. No barrier in a layer has been checked against a measurement. Forty cases on layers were searched again, from another seed and with twice the effort. In r²SCAN+rVV10, 76 bound states moved by 0.06 eV on average (5% of the binding), and three were lower by 0.2 to 0.9 eV. 126 reactions' tops moved by 0.15 eV (13% of their mean distance from the gas's level): 12 were lower by 0.2 to 1.3 eV, and 14 higher by 0.2 to 1.0. So the fastest rate at 250 °C moved over a hundredfold on 17 of 75 faces. Both searches share their potentials and their rules for sites, and can miss the same path. These are calculated steps on ideal slabs, and no forecast of whether or where a film grows, even where the methods agree. A rule that we built on such steps called 22 of 50 published cases of selective deposition rightly (44%), where always saying “no selectivity” gets 25."], "members": [{"member": "Hf(NMe₂)₄ [tetrakis(dimethylamido)hafnium]", "r²SCAN+rVV10": -0.96, "rev-vdW-DF2": -0.79, "optB88-vdW": -1.08}, {"member": "HfCl₄ [hafnium tetrachloride]", "r²SCAN+rVV10": -0.67, "rev-vdW-DF2": -0.52, "optB88-vdW": -0.68}, {"member": "HfCp(NMe₂)₃ [(cyclopentadienyl)tris(dimethylamido)hafnium]", "r²SCAN+rVV10": -0.91, "rev-vdW-DF2": -0.79, "optB88-vdW": -1.05}, {"member": "Mo(CO)₆ [hexacarbonylmolybdenum]", "r²SCAN+rVV10": -0.55, "rev-vdW-DF2": -0.43, "optB88-vdW": -0.63}]}, {"quantity": "the energy of the fastest reaction's top on the full layer, from the reactants, in eV", "methods_and_checks": ["Plane-wave PAW DFT on slabs in the DFT code. Learned potentials proposed the structures, r²SCAN+rVV10 converged them, and any other method is a single point on those. Energies have no zero-point terms. Each member has the fastest of its searched reactions, by transition-state theory at 250 °C and 10 Pa, so the sort can change along the series. A product can fall back until its by-product leaves, or until a further step uses it up, which is assumed to take a second. An H atom that splits off an arriving molecule on a metal is assumed not to return. The layer is one packing in a small periodic cell, on an ideal slab, and a missing molecule repeats in every cell. A real layer has a range of gaps, and boundaries and dirt, and can spread aside to make room. A co-reactant can also change it, as by hydrolysing a silane's remaining ligands. So these numbers don't say whether a real film grows. No barrier in a layer has been checked against a measurement. Forty cases on layers were searched again, from another seed and with twice the effort. In r²SCAN+rVV10, 76 bound states moved by 0.06 eV on average (5% of the binding), and three were lower by 0.2 to 0.9 eV. 126 reactions' tops moved by 0.15 eV (13% of their mean distance from the gas's level): 12 were lower by 0.2 to 1.3 eV, and 14 higher by 0.2 to 1.0. So the fastest rate at 250 °C moved over a hundredfold on 17 of 75 faces. Both searches share their potentials and their rules for sites, and can miss the same path. These are calculated steps on ideal slabs, and no forecast of whether or where a film grows, even where the methods agree. A rule that we built on such steps called 22 of 50 published cases of selective deposition rightly (44%), where always saying “no selectivity” gets 25."], "members": [{"member": "Hf(NMe₂)₄ [tetrakis(dimethylamido)hafnium]", "note": "Hf(NMe₂)₄ → C₈H₂₃HfN₄* + H*, by C–H scission. Its product has a HfC₈H₂₃N₄ with no bond to the face or the layer. Whether that would stay wasn't calculated.", "r²SCAN+rVV10": 0.68, "rev-vdW-DF2": 0.74, "optB88-vdW": 0.48}, {"member": "HfCl₄ [hafnium tetrachloride]", "note": "HfCl₄ → HfCl₃* + Cl*. Its top is a constrained structure, and no saddle.", "r²SCAN+rVV10": -0.55, "rev-vdW-DF2": -0.33, "optB88-vdW": -0.42}, {"member": "HfCp(NMe₂)₃ [(cyclopentadienyl)tris(dimethylamido)hafnium]", "note": "HfCp(NMe₂)₃ → C₁₁H₂₂HfN₃* + H*, by C–H scission. Its product has a HfC₁₁H₂₂N₃ with no bond to the face or the layer. Whether that would stay wasn't calculated.", "r²SCAN+rVV10": 0.69, "rev-vdW-DF2": 0.74, "optB88-vdW": 0.54}, {"member": "Mo(CO)₆ [hexacarbonylmolybdenum]", "note": "Mo(CO)₆ → Mo(CO)₅* + CO*. Its top is a constrained structure, and no saddle. Somewhere on its path inhibitors have moved across the face, with no barrier calculated for that.", "r²SCAN+rVV10": -0.45, "rev-vdW-DF2": -0.2, "optB88-vdW": -0.57}]}, {"quantity": "the whole precursor's adsorption energy on the layer with one molecule missing, in eV", "methods_and_checks": ["Plane-wave PAW DFT on slabs in the DFT code. Learned potentials proposed the structures, r²SCAN+rVV10 converged them, and any other method is a single point on those. Energies have no zero-point terms. Each member has the fastest of its searched reactions, by transition-state theory at 250 °C and 10 Pa, so the sort can change along the series. A product can fall back until its by-product leaves, or until a further step uses it up, which is assumed to take a second. An H atom that splits off an arriving molecule on a metal is assumed not to return. The layer is one packing in a small periodic cell, on an ideal slab, and a missing molecule repeats in every cell. A real layer has a range of gaps, and boundaries and dirt, and can spread aside to make room. A co-reactant can also change it, as by hydrolysing a silane's remaining ligands. So these numbers don't say whether a real film grows. No barrier in a layer has been checked against a measurement. Forty cases on layers were searched again, from another seed and with twice the effort. In r²SCAN+rVV10, 76 bound states moved by 0.06 eV on average (5% of the binding), and three were lower by 0.2 to 0.9 eV. 126 reactions' tops moved by 0.15 eV (13% of their mean distance from the gas's level): 12 were lower by 0.2 to 1.3 eV, and 14 higher by 0.2 to 1.0. So the fastest rate at 250 °C moved over a hundredfold on 17 of 75 faces. Both searches share their potentials and their rules for sites, and can miss the same path. These are calculated steps on ideal slabs, and no forecast of whether or where a film grows, even where the methods agree. A rule that we built on such steps called 22 of 50 published cases of selective deposition rightly (44%), where always saying “no selectivity” gets 25."], "members": [{"member": "Hf(NMe₂)₄ [tetrakis(dimethylamido)hafnium]", "r²SCAN+rVV10": -1.32, "rev-vdW-DF2": -0.9, "optB88-vdW": -1.09}, {"member": "HfCl₄ [hafnium tetrachloride]", "r²SCAN+rVV10": -2.81, "rev-vdW-DF2": -2.45, "optB88-vdW": -2.54}, {"member": "HfCp(NMe₂)₃ [(cyclopentadienyl)tris(dimethylamido)hafnium]", "r²SCAN+rVV10": -2.2, "rev-vdW-DF2": -1.77, "optB88-vdW": -1.71}, {"member": "Mo(CO)₆ [hexacarbonylmolybdenum]", "r²SCAN+rVV10": -2.82, "rev-vdW-DF2": -2.38, "optB88-vdW": -2.4}]}, {"quantity": "the energy of the fastest reaction's top on the layer with one molecule missing, from the reactants, in eV", "methods_and_checks": ["Plane-wave PAW DFT on slabs in the DFT code. Learned potentials proposed the structures, r²SCAN+rVV10 converged them, and any other method is a single point on those. Energies have no zero-point terms. Each member has the fastest of its searched reactions, by transition-state theory at 250 °C and 10 Pa, so the sort can change along the series. A product can fall back until its by-product leaves, or until a further step uses it up, which is assumed to take a second. An H atom that splits off an arriving molecule on a metal is assumed not to return. The layer is one packing in a small periodic cell, on an ideal slab, and a missing molecule repeats in every cell. A real layer has a range of gaps, and boundaries and dirt, and can spread aside to make room. A co-reactant can also change it, as by hydrolysing a silane's remaining ligands. So these numbers don't say whether a real film grows. No barrier in a layer has been checked against a measurement. Forty cases on layers were searched again, from another seed and with twice the effort. In r²SCAN+rVV10, 76 bound states moved by 0.06 eV on average (5% of the binding), and three were lower by 0.2 to 0.9 eV. 126 reactions' tops moved by 0.15 eV (13% of their mean distance from the gas's level): 12 were lower by 0.2 to 1.3 eV, and 14 higher by 0.2 to 1.0. So the fastest rate at 250 °C moved over a hundredfold on 17 of 75 faces. Both searches share their potentials and their rules for sites, and can miss the same path. These are calculated steps on ideal slabs, and no forecast of whether or where a film grows, even where the methods agree. A rule that we built on such steps called 22 of 50 published cases of selective deposition rightly (44%), where always saying “no selectivity” gets 25."], "members": [{"member": "Hf(NMe₂)₄ [tetrakis(dimethylamido)hafnium]", "note": "Hf(NMe₂)₄ → C₈H₂₃HfN₄* + H*, by C–H scission.", "r²SCAN+rVV10": -0.69, "rev-vdW-DF2": -0.39, "optB88-vdW": -0.6}, {"member": "HfCl₄ [hafnium tetrachloride]", "note": "HfCl₄ → HfCl₃* + Cl*. Its top is a constrained structure, and no saddle.", "r²SCAN+rVV10": -2.83, "rev-vdW-DF2": -2.46, "optB88-vdW": -2.45}, {"member": "HfCp(NMe₂)₃ [(cyclopentadienyl)tris(dimethylamido)hafnium]", "note": "HfCp(NMe₂)₃ → C₁₁H₂₂HfN₃* + H*, by C–H scission.", "r²SCAN+rVV10": -0.76, "rev-vdW-DF2": -0.5, "optB88-vdW": -0.62}, {"member": "Mo(CO)₆ [hexacarbonylmolybdenum]", "note": "Mo(CO)₆ → its products* (Mo–C parted). It's taken to have no barrier, which DFT didn't test."}]}]}